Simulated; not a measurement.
{"reaction": "B(CH3)3 + N2H4 → B(CH3)2(NHNH2) + CH4", "what": "Protolysis in the gas: the NH2NH of N2H4 takes the place of CH3 on B, and that leaves with its H.", "about": "One reaction of two uncharged molecules in the gas. The first is a precursor for atomic layer or chemical vapour deposition, a fragment of one or the product of its earlier exchanges, and the other a co-reactant, etchant, by-product or radical that it may meet. Such reactions run where doses overlap, and are only analogues of those on a surface. The reaction was listed by rule, so the same pair may react faster in another way, and its molecules may never have been made. Each is taken as a monomer, though some, such as BH3 and many of Al's, dimerise. Formulas show which atoms are joined, and no multiple bonds.", "method": {"program": "PySCF 2.15.1, in Gaussian basis sets with density fitting. Elements beyond Kr have scalar-relativistic core potentials, and lighter ones no relativity.", "search": "The learned potential OrbMol-v2 searched each molecule's shapes, conformers and spins. It sought the path from random guesses with the bonds half made, and by drawing the free molecules together, and followed each saddle down on both sides. Isomers of one complex are taken to interconvert freely.", "structures": "The lowest few forms of each molecule and the lowest path's saddles were relaxed in ωB97X-D3(BJ), in def2-TZVP with def2-SVP on C and H. So were that path's intermediates, and the reactants' complex and the deepest one where the potential binds them by over 34 kJ/mol, in one whole spin. That functional also gave the harmonic vibrations (by finite differences), the dipoles, the Mayer bond orders and the Hirshfeld charges, whose free atoms are spherical, spin-restricted Hartree–Fock ones.", "energies": "Single points on those structures in def2-TZVPD, with no counterpoise correction. ωB97M-V is the main method, and each molecule has the spin that is lowest in it. Open shells are unrestricted, and so is a singlet saddle, pair's complex or molecule with a partly filled d shell, where ωB97X-D3(BJ) finds that lower. Those states were tested for stability only in that functional, from which the others start. The d⁰ molecules of Cr, Ru and Os were tested too, unless a doubt says otherwise, but are taken as open shells only where all four functionals prefer that by 8 kJ/mol or more, since exact exchange favours it. Other singlet molecules are restricted and untested. r²SCAN has no exact exchange, and usually puts barriers too low. Spin–orbit coupling is left out, but for the levels of free O, OH and halogen atoms, which are from separate first-order PBE0 runs in our DFT code.", "CCSD(T)": "On restricted Hartree–Fock orbitals with a frozen core, in def2-TZVPP, plus MP2's change on going to def2-QZVPP. It isn't extrapolated to a complete basis. Transition metals' outer s and p shells, and the d shells of Ga to Br and In to I, are correlated in these valence bases with no counterpoise correction, which overbinds their saddles and complexes (by up to 26 kJ/mol, or 39%, in a few tests in MP2).", "thermal_terms": "Ideal gases at 1 bar, of rigid rotors with unscaled harmonic vibrations, each in one conformer. The entropy of modes under about 100 cm⁻¹ is damped by Grimme's formula. All the methods share these terms.", "rates": "Transition-state theory from the free reactants over each saddle, with Eckart's tunnelling. That is in series with their meeting, as hard spheres 5 Å across, and with the products' parting, by detailed balance with such a meeting (or for a single product, with its falling apart at kT/h). They're forward rates, in the limit of high pressure, with any complex in a steady state. An error of 10 kJ/mol changes one eightfold at 300 °C. The shared entropies' error can be tenfold too, and isn't in the spread."}, "known_errors": ["Against measurements on small molecules, ωB97M-V missed three of our five marks. Its reaction enthalpies are off by 7 kJ/mol on average (8%) in 27 cases with no transition metal, which passed, and by 20 (24%) in 14 with one, which missed. Its 16 rates of abstraction are off threefold on average, which passed. Its 12 other rates are off twentyfold, and their changes between like cases by 106%, which missed. The worst are its only two of transition metals: Ti(NMe2)4 with NH3 is ten million times too slow, for no known reason, and Fe(CO)4 with H2, which changes spin, 20,000 times too fast. Its 20 activation energies are off by 7 kJ/mol (42%), which missed. In that order CCSD(T), which lacks that Ti case, is off by 6%, 16%, elevenfold, eightfold and 21%. Four more cases have no calculated rate. Nearly all the rates are of silanes and germanes, and none is of Mo, W, Ru, Rh or Ir, nor of an exchange between centres, a silylation, an addition to an oxo or a transfer of O.", "In 47 random cases with a rate, most of them small, a separate search from other random starts gave one over ten times higher in 1 (2%), by 300,000 times, and over ten times lower in 2.", "DFT refines only the potential's lowest saddle for a stage, unless that fails. "], "molecules": {"B(CH3)3": {"spin": "singlet", "reacting_bonds": ["B–C 1.58 Å, order 1.19"], "charges_e": ["B +0.20"], "dipole_D": 0.02, "symmetry_number": 6}, "N2H4": {"spin": "singlet", "reacting_bonds": ["H–N 1.02 Å, order 0.99"], "dipole_D": 2.04, "symmetry_number": 2}, "B(CH3)2(NHNH2)": {"spin": "singlet", "reacting_bonds": ["B–N 1.40 Å, order 1.42; summed over that group's 2 donor atoms, 1.46"], "charges_e": ["B +0.17"], "dipole_D": 0.62, "symmetry_number": 1}, "CH4": {"spin": "singlet", "reacting_bonds": ["H–C 1.10 Å, order 1.00"], "dipole_D": 0.0, "symmetry_number": 12}}, "reaction_enthalpy_at_298_K_kJ_mol": {"ωB97M-V": -137.0, "PW6B95-D3(BJ)": -141.3, "PBE0-D3(BJ)": -136.0, "r²SCAN-D4": -139.5, "CCSD(T)": -139.2, "range": "5.3 kJ/mol, 4% of their mean size", "signs": "agree"}, "of_which_zero_point_kJ_mol": 1.6, "reaction_entropy_at_298_K_J_mol_K": -22.9, "ωB97M-V_reaction_free_energy_at_1_bar_kJ_mol": {"100 °C": -128.8, "200 °C": -127.1, "300 °C": -125.4, "400 °C": -123.7}, "paths": [{"whole_spin": "singlet", "tries": 200, "path": "The lowest found. A lower one may exist.", "stages": [{"saddle_between": "the reactants' complex and the products' complex, by descents on the potential, whose saddle is like this one", "imaginary_mode_cm-1": "1470i", "enthalpy_over_the_free_reactants_at_298_K_kJ_mol": {"ωB97M-V": 83.2, "PW6B95-D3(BJ)": 82.5, "PBE0-D3(BJ)": 68.2, "r²SCAN-D4": 67.8, "CCSD(T)": 84.8, "range": "17.0 kJ/mol, 22% of their mean size", "signs": "agree"}, "of_which_zero_point_kJ_mol": 1.4, "entropy_at_298_K_J_mol_K": -177.8, "parting": ["B–C 1.87 Å, order 0.68", "H–N 1.33 Å, order 0.36"], "forming": ["B–N 1.60 Å, order 0.78; summed over that group's 2 donor atoms, 0.85", "H–C 1.37 Å, order 0.44"], "other_bonds_between_the_two": ["B–H 1.43 Å, order 0.19"], "charge_on_the_first_reactants_atoms_e": -0.11, "structure_Å": "C 0.00 0.00 0.00; H 0.79 -0.44 0.63; H -0.63 -0.83 -0.36; H -0.63 0.62 0.66; B 0.59 0.89 -1.19; C 1.57 2.11 -0.84; H 2.39 1.78 -0.18; H 1.02 2.89 -0.29; H 2.03 2.58 -1.72; C 1.56 -0.27 -2.29; H 2.12 0.18 -3.13; H 1.16 -1.25 -2.59; H 2.27 -0.45 -1.47; N -0.59 1.25 -2.21; H 0.35 0.34 -2.49; H -1.52 1.02 -1.91; N -0.59 2.44 -2.98; H -0.10 3.17 -2.47; H -0.08 2.28 -3.85"}], "lowest_complexes_found": [{"what": "the reactants' complex", "enthalpy_over_the_free_reactants_at_298_K_kJ_mol": {"ωB97M-V": -72.9, "PW6B95-D3(BJ)": -69.5, "PBE0-D3(BJ)": -78.1, "r²SCAN-D4": -76.9, "range": "8.6 kJ/mol, 12% of their mean size", "signs": "agree"}, "entropy_at_298_K_J_mol_K": -180.0, "parting": ["B–C 1.62 Å, order 1.18", "H–N 1.02 Å, order 0.97"], "forming": ["B–N 1.67 Å, order 0.71; summed over that group's 2 donor atoms, 0.76", "H–C 2.68 Å, order 0.00"], "charge_on_the_first_reactants_atoms_e": -0.39}]}], "rates": {"°C": [100, 200, 300, 400], "log10_rate_constant_cm3_per_molecule_and_s": {"ωB97M-V": [-26.5, -24.1, -22.4, -21.1], "PW6B95-D3(BJ)": [-26.4, -24.0, -22.3, -21.0], "PBE0-D3(BJ)": [-24.4, -22.4, -21.0, -19.9], "r²SCAN-D4": [-24.4, -22.4, -21.0, -19.9], "CCSD(T)": [-26.7, -24.2, -22.5, -21.2], "range": [2.3, 1.8, 1.5, 1.3]}, "ωB97M-V_log10_chance_per_collision": [-17.2, -14.8, -13.1, -11.9], "ωB97M-V_limited_at_300_°C_by": "a saddle", "ωB97M-V_tunnelling_factor_at_the_highest_saddle": [5.8, 2.6, 1.9, 1.6]}, "run_times": ["search over shapes, conformers and spins, with the learned potential OrbMol-v2, 4 runs (5 to 14 atoms): 9 to 36 s each on 4 vCPUs (AMD EPYC, Intel Xeon).", "ωB97X-D3(BJ) relaxations and vibrations, and single points in four functionals, in PySCF, 3 runs (5 to 13 atoms): 15 to 238 s each on 4 vCPUs (AMD EPYC).", "ωB97X-D3(BJ) relaxations and vibrations, and single points in four functionals, in PySCF (14 atoms): 259 s on 8 vCPUs (AMD EPYC).", "search for a reaction's path, with the learned potential OrbMol-v2, 2 runs (19 atoms): 558 to 697 s each on 16 vCPUs (AMD EPYC).", "ωB97X-D3(BJ) saddle search and vibrations, and single points in four functionals, in PySCF (19 atoms): 479 s on 8 vCPUs (AMD EPYC).", "ωB97X-D3(BJ) relaxation of a complex, its vibrations, and single points in four functionals, in PySCF (19 atoms): 477 s on 8 vCPUs (AMD EPYC).", "CCSD(T) in a triple-zeta basis, and MP2 in that and a quadruple-zeta one, in PySCF (19 atoms): 2,299 s on 16 vCPUs (AMD EPYC).", "CCSD(T) in a triple-zeta basis, and MP2 in that and a quadruple-zeta one, in PySCF, 2 runs (13 to 14 atoms): 343 to 420 s each on 8 vCPUs (AMD EPYC).", "CCSD(T) in a triple-zeta basis, and MP2 in that and a quadruple-zeta one, in PySCF, 2 runs (5 to 6 atoms): 7 to 22 s each on 4 vCPUs (AMD EPYC)."]}